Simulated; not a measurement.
{"series": "Reactions of HfH2F2 in the gas: exchange at Hf–F", "what_changes": "the other molecule", "about": "These values are gathered from the members' own records, and the series may have further members that aren't given here. A pair of members is compared in the methods that have both. The methods disagree on it if two put it in opposite orders, each by more than any stated margin, and it's otherwise too close to tell if one is within that margin. Signs are counted likewise. A percentage is null where the mean size is within the margin. Agreement between methods doesn't show that they're right.", "quantities": [{"quantity": "the reaction's enthalpy at 298 K, in kJ/mol", "methods_and_checks": ["Single points in def2-TZVPD in PySCF, on ωB97X-D3(BJ) structures (or in a few cases ωB97X-V's) that the learned potential OrbMol-v2 proposed, with harmonic thermal terms. Each is one reaction of free molecules in the gas, which was listed by rule, and the pair may react faster in another way. Against measurements on small molecules, ωB97M-V missed three of our five marks. Its reaction enthalpies are off by 7 kJ/mol on average (8%) in 27 cases with no transition metal, which passed, and by 20 (24%) in 14 with one, which missed. Its 16 rates of abstraction are off threefold on average, which passed. Its 12 other rates are off twentyfold, and their changes between like cases by 106%, which missed. The worst are its only two of transition metals: Ti(NMe2)4 with NH3 is ten million times too slow, for no known reason, and Fe(CO)4 with H2, which changes spin, 20,000 times too fast. Its 20 activation energies are off by 7 kJ/mol (42%), which missed. In that order CCSD(T), which lacks that Ti case, is off by 6%, 16%, elevenfold, eightfold and 21%. Four more cases have no calculated rate. Nearly all the rates are of silanes and germanes, and none is of Mo, W, Ru, Rh or Ir, nor of an exchange between centres, a silylation, an addition to an oxo or a transfer of O."], "members": [{"member": "HfH2F2 + AlH3 → HfH3F + AlH2F", "note": "Its own record has doubts.", "ωB97M-V": 53.8, "PW6B95-D3(BJ)": 55.0, "PBE0-D3(BJ)": 57.1, "r²SCAN-D4": 58.8}, {"member": "HfH2F2 + BH3 → HfH3F + BH2F", "note": "Its own record has doubts.", "ωB97M-V": 91.9, "PW6B95-D3(BJ)": 89.6, "PBE0-D3(BJ)": 90.8, "r²SCAN-D4": 97.7}, {"member": "HfH2F2 + H2 → HfH3F + HF", "ωB97M-V": 230.4, "PW6B95-D3(BJ)": 233.0, "PBE0-D3(BJ)": 226.2, "r²SCAN-D4": 243.8}, {"member": "HfH2F2 + SiH4 → HfH3F + SiH3F", "ωB97M-V": 117.7, "PW6B95-D3(BJ)": 120.0, "PBE0-D3(BJ)": 122.5, "r²SCAN-D4": 126.0}], "agreement": {"margin": 4.0, "all methods": {"on_each_member's_sign": {"agree": 4, "disagree": 0}, "on_each_pair's_order": {"agree": 6, "disagree": 0}}, "PW6B95-D3(BJ) against ωB97M-V": {"on_each_member's_sign": {"agree": 4, "disagree": 0}, "on_each_pair's_order": {"agree": 6, "disagree": 0}, "mean_difference": 0.95, "mean_absolute_difference_as_percent_of_the_mean_size": 1.7, "mean_absolute_difference_in_changes_between_members_as_percent_of_their_mean_size": 2.8}, "PBE0-D3(BJ) against ωB97M-V": {"on_each_member's_sign": {"agree": 4, "disagree": 0}, "on_each_pair's_order": {"agree": 6, "disagree": 0}, "mean_difference": 0.7, "mean_absolute_difference_as_percent_of_the_mean_size": 2.7, "mean_absolute_difference_in_changes_between_members_as_percent_of_their_mean_size": 5.7}, "r²SCAN-D4 against ωB97M-V": {"on_each_member's_sign": {"agree": 4, "disagree": 0}, "on_each_pair's_order": {"agree": 6, "disagree": 0}, "mean_difference": 8.12, "mean_absolute_difference_as_percent_of_the_mean_size": 6.6, "mean_absolute_difference_in_changes_between_members_as_percent_of_their_mean_size": 5.0}}}]}